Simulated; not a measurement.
{"material": "Cmcm ZrSi₂(021) on Cmc2₁ BaMgF₄(010)", "family": "metals on semiconductors and insulators", "design": {"substrate": "BaMgF4", "film": "ZrSi2", "fit": 1}, "method": "One abrupt interface between two stoichiometric slabs in vacuum, at 0 K, with the film strained to the substrate. Indices are on the axes of each space group's standard setting. Each crystal was relaxed beforehand in r²SCAN+rVV10 in VASP. The learned potential PET-MAD ranked its faces and endings, and with D3 chose the arrangement, and but for magnetic metals and some other magnets set the film's thinning and inner displacements and each slab's far face, which DFT holds as they are. r²SCAN+rVV10 in our DFT code (PAW, 480 eV, dipole correction) relaxed up to 6 Å on each side of the interface, and the same atoms of each slab alone, for up to three pairs of endings. The values are those of the pair with the highest work of separation less the cost of its two cuts, which is the potential's less what the bare slabs gain in DFT. Band edges are those of the unstrained bulk crystals in HSE06, plus any spin–orbit shift from r²SCAN in VASP, lined up by the atoms' potentials in each slab's middle, and followed to the interface along any field there.", "check_against_measurements": {"summary": "The barriers were compared with published measurements on 249 pairs, whatever face was measured and with a pair's two barriers related by its measured gap, and were 0.45 eV off for electrons and 0.53 for holes (root mean square), with the largest misses on wide gaps. Their differences between two substrates under one metal beat predicting none, though for electrons only narrowly without the gaps of over 5 eV, but those between two metals on one substrate didn't: they were 0.44 eV off against 0.38, though 70% of those measured at 0.2 eV or more had the right sign. The works were compared with those of 62 pairs, mostly from liquid drops on ceramics or glass and then raised by 28% (the median by which the solid metals' calculated surface energies exceed their liquids' measured surface tensions), and were 0.76 J/m² too high on average, most of all on nitrides, SiC and diamond, and their differences were worse than predicting none (1.04 against 0.54 J/m²). The dipole is unchecked. Where two metals' barriers were calculated to differ by 0.65 eV or more, the measured difference was typically a third of that, so a ranking of metals is the calculation's, and may not hold in real contacts. The 25 electron barriers that were calculated at 0.6 eV or less, with 1.5 eV or more for holes, were 0.5 eV too low on average. About a fifth of the library was added after this comparison: most of its magnets, ordered alloys and semimetals, every crystal of over 24 atoms, and those with Pr, Nd or a noble gas. Eleven electron barriers with those metals, seven of them Cr's, were then 0.77 eV off, or 0.43 without Cr on BN, which was 2.2 eV too low. Three more were stopped unfinished.", "properties": {"electron barrier": {"bar": "missed, with an error in a change of substrate of 0.63 eV, against a bar of 0.40 and 1.31 for predicting no change", "least_change_taken_as_resolved": "0.65 eV"}, "hole barrier": {"bar": "missed, with an error in a change of substrate of 0.80 eV, against a bar of 0.40 and 1.71 for predicting no change", "least_change_taken_as_resolved": "0.8 eV"}}, "failed": {"a barrier's change between two metals on one substrate": "an error of 0.44 eV, against a bar of 0.40 and 0.38 for predicting no change", "work of separation": "an error in a change of 1.04 J/m², against a bar of 0.45 and 0.54 for predicting no change"}}, "known_limit": "Against measurements of liquid metals on crystals with a gap, this method's works of separation did worse than predicting no change. They are those of ideal, clean faces, and can be many times the measured ones, above all on diamond, SiC and nitrides. Our DFT code often warns that a k-mesh, which is shifted off Γ, lacks the crystal's symmetry. For 107 bulk crystals with that warning, the HSE06 gaps were within 0.1 eV of VASP's. Its effect on the slabs is untested.", "warnings": ["Nothing tests how far the two crystals would react in time, or whether this interface could be grown. Other faces, endings or oxygen contents can give very different values."], "substrate": {"formula": "BaMgF4", "space_group": "Cmc2_1", "lattice_lengths_A": [4.108, 14.245, 5.765], "face": "(010)", "cells_in_the_ending": 1, "outer_planes_before_relaxing": "F, F at 0.4 Å, Ba at 0.7 Å, MgF at 1.6 Å", "on_the_relaxed_bare_face": "each element's outermost atom lies at a depth of 0.0 Å for F, 0.9 Å for Ba and 1.4 Å for Mg", "hse06_gap_eV": 9.46, "r2scan_rvv10_gap_without_spin_orbit_coupling_eV": 8.11, "spin_orbit_coupling_included": true, "bare_ionisation_energy_eV": 10.08, "bare_electron_affinity_eV": 0.62}, "film": {"formula": "ZrSi2", "space_group": "Cmcm", "lattice_lengths_A": [3.682, 14.811, 3.664], "face": "(021)", "cells_in_the_ending": 1, "outer_planes_before_relaxing": "Si, Si at 0.3 Å, Zr₂ at 1.2 Å, Si at 2.0 Å", "on_the_relaxed_bare_face": "each element's outermost atom lies at a depth of 0.0 Å for Si and 1.1 Å for Zr", "note": "The lattice lengths are the unstrained crystal's, and the bare levels the strained film's.", "bare_work_function_eV": 4.92}, "fit": "3 cells of ZrSi₂(021) on 4 of BaMgF₄(010), with [3-12] along [20-1], in 94.7 Å² and 216 atoms; the film is strained by +4.4% and −0.5% in the plane and −1.1% along its normal", "values": {"electron_barrier_eV": 3.66, "hole_barrier_eV": 5.81, "work_of_separation_J_per_m2": 0.33, "shortest_distance_across_A": 2.48, "interface_dipole_eV": 0.64}, "standard_errors": {}, "definitions": {"electron_barrier_eV": "The substrate's conduction edge less the Fermi level.", "hole_barrier_eV": "The Fermi level less the substrate's valence edge.", "work_of_separation_J_per_m2": "The energy to part the interface into two relaxed slabs, with the film still strained.", "shortest_distance_across_A": "The shortest distance between an atom of the substrate and one of the film.", "interface_dipole_eV": "How far joining raises the film's levels against the substrate's, from where a common vacuum level puts them."}, "search": ["the learned potential PET-MAD, with D3's dispersion, relaxed 32 placings, and has a work of separation of 0.39 J/m² for this one", "BaMgF₄ ends, before relaxing and in one cell of its face, in F, F at 0.4 Å, Ba at 0.7 Å, MgF at 1.6 Å", "ZrSi₂ ends, before relaxing and in one cell of its face, in Si, Si at 0.3 Å, Zr₂ at 1.2 Å, Si at 2.0 Å"], "other_endings": [], "bonding": "shortest distance across 2.48 Å (Zr–F, the film's atom first); contacts within 1.17 times their covalent radii and 0.7 Å of both atoms' shortest: Zr–F 1.1 per nm² at 2.48 Å, Si–Ba 5.3 per nm² at 3.25–3.67 Å", "structure": {"cell_A": [[8.217, 5.765, 0.0], [-8.217, 5.765, 0.0], [0.0, 0.0, 48.0]], "symbols": "F F Ba Mg F F F F Mg Ba F F F F Ba Mg F F F F Mg Ba F F F F Ba Mg F F F F Mg Ba F F F F Ba Mg F F F F Mg Ba F F F F Ba Mg F F F F Mg Ba F F F F Ba Mg F F F F Mg Ba F F F F Ba Mg F F F F Mg Ba F F F F Ba Mg F F F F Mg Ba F F F F Ba Mg F F F F Mg Ba F F F F Ba Mg F F F F Mg Ba F F F F Ba Mg F F F F Mg Ba F F F F Ba Mg F F F F Mg Ba F F Si Si Zr Zr Si Si Si Si Zr Zr Si Si Si Si Zr Zr Si Si Si Si Zr Zr Si Si Si Si Zr Zr Si Si Si Si Zr Zr Si Si Si Si Zr Zr Si Si Si Si Zr Zr Si Si Si Si Zr Zr Si Si Si Si Zr Zr Si Si Si Si Zr Zr Si Si Si Si Zr Zr Si Si", "substrate_atoms": 144, "positions_from_the_learned_potential_A": [[-2.05, 10.08, 7.12], [-2.05, 7.2, 7.5], [4.11, 2.89, 7.98], [6.16, 5.61, 8.56], [4.11, 5.57, 8.73], [-2.05, 9.65, 9.64], [-2.05, 6.73, 10.19], [-4.11, 8.43, 11.02], [-2.05, 8.46, 11.16], [4.11, 5.75, 11.99], [-2.05, 9.96, 12.35], [-2.05, 7.28, 12.72], [4.11, 4.4, 14.24], [-0.0, 7.08, 14.61], [-2.05, 8.63, 14.97], [4.11, 5.57, 15.79], [6.16, 5.54, 15.92], [4.11, 3.82, 16.72], [-4.11, 6.7, 17.36], [-2.05, 8.42, 18.16], [-4.11, 8.45, 18.29], [6.16, 5.75, 19.11], [4.11, 4.2, 19.47], [-0.0, 7.28, 19.84], [6.16, 4.4, 21.36], [-2.05, 7.08, 21.73], [-4.11, 8.62, 22.06], [6.15, 5.57, 22.91], [4.11, 5.54, 23.04], [-2.06, 9.62, 23.94], [-2.09, 6.74, 24.57], [-0.02, 8.4, 25.36], [-2.05, 8.48, 25.58], [-0.03, 11.47, 25.92], [6.11, 4.31, 26.59], [-1.94, 7.37, 27.27], [2.05, 4.31, 7.12], [-6.16, 7.2, 7.5], [-0.0, 2.89, 7.98], [2.06, 5.61, 8.56], [-0.0, 5.57, 8.73], [2.05, 3.89, 9.64], [-6.16, 6.73, 10.19], [0.0, 2.66, 11.02], [2.06, 2.69, 11.16], [0.0, 5.75, 11.99], [2.05, 4.2, 12.35], [2.05, 1.51, 12.72], [0.0, 4.4, 14.24], [-4.11, 7.08, 14.61], [2.05, 2.87, 14.97], [0.0, 5.57, 15.79], [2.05, 5.54, 15.92], [0.0, 3.82, 16.72], [0.0, 0.94, 17.36], [2.05, 2.66, 18.16], [0.0, 2.69, 18.29], [2.05, 5.75, 19.11], [0.0, 4.2, 19.47], [-4.11, 7.28, 19.84], [2.05, 4.4, 21.36], [-6.16, 7.08, 21.73], [-0.0, 2.86, 22.07], [2.07, 5.58, 22.89], [-0.01, 5.58, 23.06], [2.05, 3.91, 23.97], [-6.13, 6.8, 24.4], [-4.09, 8.4, 25.46], [2.07, 2.67, 25.53], [4.07, 5.72, 26.04], [2.05, 4.21, 26.66], [-6.21, 7.08, 26.9], [2.05, 10.08, 7.12], [2.05, 7.2, 7.5], [-0.0, 8.66, 7.98], [-6.16, 5.61, 8.56], [-0.0, 11.34, 8.73], [2.05, 9.65, 9.64], [2.05, 6.73, 10.19], [0.0, 8.43, 11.02], [2.06, 8.46, 11.16], [0.0, 11.52, 11.99], [2.05, 9.96, 12.35], [2.05, 7.28, 12.72], [0.0, 10.16, 14.24], [4.11, 7.08, 14.61], [2.05, 8.63, 14.97], [0.0, 11.33, 15.79], [-6.16, 5.54, 15.92], [0.0, 9.58, 16.72], [0.0, 6.7, 17.36], [2.05, 8.42, 18.16], [0.0, 8.45, 18.29], [-6.16, 5.75, 19.11], [0.0, 9.96, 19.47], [4.11, 7.28, 19.84], [-6.16, 4.4, 21.36], [2.05, 7.08, 21.73], [0.0, 8.65, 22.05], [-6.14, 5.57, 22.91], [-0.01, 11.32, 23.06], [2.03, 9.58, 23.86], [2.08, 6.78, 24.43], [4.12, 8.49, 25.4], [2.05, 8.48, 25.5], [-4.08, 5.71, 26.28], [-6.18, 4.34, 26.47], [2.06, 7.24, 26.98], [-2.05, 4.31, 7.12], [6.16, 7.2, 7.5], [-4.11, 2.89, 7.98], [-2.05, 5.61, 8.56], [-4.11, 5.57, 8.73], [-2.05, 3.89, 9.64], [6.16, 6.73, 10.19], [4.11, 8.43, 11.02], [-2.05, 2.69, 11.16], [-4.11, 5.75, 11.99], [-2.05, 4.2, 12.35], [-2.05, 1.51, 12.72], [-4.11, 4.4, 14.24], [-0.0, 1.32, 14.61], [-2.05, 2.87, 14.97], [-4.11, 5.57, 15.79], [-2.05, 5.54, 15.92], [-4.11, 3.82, 16.72], [4.11, 6.7, 17.36], [-2.05, 2.66, 18.16], [4.11, 8.45, 18.29], [-2.05, 5.75, 19.11], [-4.11, 4.2, 19.47], [-0.0, 1.51, 19.84], [-2.05, 4.4, 21.36], [6.16, 7.08, 21.73], [4.11, 8.63, 22.07], [-2.08, 5.59, 22.93], [-4.1, 5.53, 23.04], [-2.02, 3.94, 24.02], [6.13, 6.82, 24.4], [-0.0, 2.68, 25.38], [-2.07, 2.7, 25.58], [0.04, 5.63, 25.86], [-1.96, 4.21, 26.81], [6.1, 7.09, 26.96], [-3.14, 3.88, 40.88], [1.26, 9.64, 40.38], [-1.41, 1.96, 39.83], [3.3, 7.72, 39.64], [0.54, 7.72, 38.98], [-2.95, 3.88, 38.57], [-5.16, 3.88, 37.67], [-0.32, 1.96, 37.24], [5.18, 7.72, 36.59], [1.6, 7.72, 36.32], [-1.13, 3.88, 35.67], [-4.53, 3.88, 35.32], [1.48, 9.64, 34.39], [-1.92, 1.96, 34.04], [3.57, 7.72, 33.37], [-0.01, 3.88, 33.12], [-2.72, 3.88, 32.45], [2.07, 9.63, 32.04], [-0.16, 1.97, 31.19], [4.64, 7.74, 30.72], [1.87, 7.71, 30.05], [-1.64, 3.87, 29.82], [-4.37, 3.89, 29.36], [0.16, 9.64, 28.86], [5.07, 5.8, 40.88], [1.26, 5.8, 40.38], [-1.41, 9.64, 39.83], [3.3, 3.88, 39.64], [0.54, 3.88, 38.98], [5.27, 5.8, 38.57], [3.05, 5.8, 37.67], [-0.32, 9.64, 37.24], [5.18, 3.88, 36.59], [1.6, 3.88, 36.32], [7.09, 5.8, 35.67], [3.69, 5.8, 35.32], [1.48, 5.8, 34.39], [-1.92, 9.64, 34.04], [3.58, 3.88, 33.37], [-0.01, 0.02, 33.1], [5.5, 5.81, 32.45], [2.05, 5.81, 32.05], [-0.19, 9.61, 31.13], [4.68, 3.85, 30.75], [1.89, 3.87, 30.12], [6.59, 5.84, 29.85], [3.89, 5.76, 29.44], [0.21, 5.75, 29.0], [-3.14, 7.72, 40.88], [1.26, 1.96, 40.38], [-1.41, 5.8, 39.83], [-4.91, 5.8, 39.64], [-7.68, 5.8, 38.98], [-2.95, 7.72, 38.57], [-5.16, 7.72, 37.67], [-0.32, 5.8, 37.24], [-3.04, 5.8, 36.59], [-6.62, 5.8, 36.32], [-1.13, 7.72, 35.67], [-4.53, 7.72, 35.32], [1.48, 1.96, 34.39], [-1.92, 5.8, 34.04], [-4.64, 5.8, 33.37], [-0.02, 7.73, 33.11], [-2.72, 7.72, 32.4], [2.09, 1.96, 32.07], [-0.25, 5.81, 31.23], [-3.58, 5.79, 30.72], [-6.37, 5.8, 30.12], [-1.66, 7.68, 29.61], [-4.41, 7.73, 29.4], [0.18, 1.99, 28.9]], "relaxed_positions_A": [[-2.05, 10.08, 7.12], [-2.05, 7.2, 7.5], [4.11, 2.89, 7.98], [6.16, 5.61, 8.56], [4.11, 5.57, 8.73], [-2.05, 9.65, 9.64], [-2.05, 6.73, 10.19], [-4.11, 8.43, 11.02], [-2.05, 8.46, 11.16], [4.11, 5.75, 11.99], [-2.05, 9.96, 12.35], [-2.05, 7.28, 12.72], [4.11, 4.4, 14.24], [0.0, 7.08, 14.61], [-2.05, 8.63, 14.97], [4.11, 5.57, 15.79], [6.16, 5.54, 15.92], [4.11, 3.82, 16.72], [-4.11, 6.7, 17.36], [-2.05, 8.42, 18.16], [-4.11, 8.45, 18.29], [6.16, 5.75, 19.11], [4.11, 4.2, 19.47], [0.0, 7.28, 19.84], [6.16, 4.4, 21.36], [-2.05, 7.08, 21.73], [-4.11, 8.62, 22.11], [6.15, 5.57, 22.91], [4.11, 5.53, 23.03], [-2.07, 9.59, 23.9], [-2.11, 6.72, 24.59], [-0.02, 8.42, 25.31], [-2.05, 8.48, 25.58], [-0.02, 11.52, 25.96], [6.16, 4.34, 26.56], [-1.93, 7.37, 27.3], [2.05, 4.31, 7.12], [-6.16, 7.2, 7.5], [-0.0, 2.89, 7.98], [2.06, 5.61, 8.56], [-0.0, 5.57, 8.73], [2.05, 3.89, 9.64], [-6.16, 6.73, 10.19], [0.0, 2.66, 11.02], [2.06, 2.69, 11.16], [0.0, 5.75, 11.99], [2.05, 4.2, 12.35], [2.05, 1.51, 12.72], [0.0, 4.4, 14.24], [-4.11, 7.08, 14.61], [2.05, 2.87, 14.97], [0.0, 5.57, 15.79], [2.05, 5.54, 15.92], [0.0, 3.82, 16.72], [0.0, 0.94, 17.36], [2.05, 2.66, 18.16], [0.0, 2.69, 18.29], [2.05, 5.75, 19.11], [0.0, 4.2, 19.47], [-4.11, 7.28, 19.84], [2.05, 4.4, 21.36], [-6.16, 7.08, 21.73], [-0.01, 2.86, 22.12], [2.08, 5.58, 22.9], [-0.01, 5.58, 23.08], [2.08, 3.87, 23.9], [-6.1, 6.78, 24.42], [-4.09, 8.42, 25.46], [2.07, 2.7, 25.51], [4.09, 5.77, 26.11], [2.04, 4.27, 26.58], [-6.25, 7.17, 26.92], [2.05, 10.08, 7.12], [2.05, 7.2, 7.5], [-0.0, 8.66, 7.98], [-6.16, 5.61, 8.56], [-0.0, 11.34, 8.73], [2.05, 9.65, 9.64], [2.05, 6.73, 10.19], [0.0, 8.43, 11.02], [2.06, 8.46, 11.16], [0.0, 11.52, 11.99], [2.05, 9.96, 12.35], [2.05, 7.28, 12.72], [0.0, 10.16, 14.24], [4.11, 7.08, 14.61], [2.05, 8.63, 14.97], [0.0, 11.33, 15.79], [-6.16, 5.54, 15.92], [0.0, 9.58, 16.72], [0.0, 6.7, 17.36], [2.05, 8.42, 18.16], [0.0, 8.45, 18.29], [-6.16, 5.75, 19.11], [0.0, 9.96, 19.47], [4.11, 7.28, 19.84], [-6.16, 4.4, 21.36], [2.05, 7.08, 21.73], [0.01, 8.64, 22.1], [-6.13, 5.57, 22.92], [-0.0, 11.32, 23.07], [2.03, 9.58, 23.84], [2.09, 6.78, 24.42], [4.11, 8.47, 25.33], [2.07, 8.49, 25.5], [-4.09, 5.79, 26.41], [-6.17, 4.35, 26.48], [2.03, 7.23, 26.95], [-2.05, 4.31, 7.12], [6.16, 7.2, 7.5], [-4.11, 2.89, 7.98], [-2.05, 5.61, 8.56], [-4.11, 5.57, 8.73], [-2.05, 3.89, 9.64], [6.16, 6.73, 10.19], [4.11, 8.43, 11.02], [-2.05, 2.69, 11.16], [-4.11, 5.75, 11.99], [-2.05, 4.2, 12.35], [-2.05, 1.51, 12.72], [-4.11, 4.4, 14.24], [0.0, 1.32, 14.61], [-2.05, 2.87, 14.97], [-4.11, 5.57, 15.79], [-2.05, 5.54, 15.92], [-4.11, 3.82, 16.72], [4.11, 6.7, 17.36], [-2.05, 2.66, 18.16], [4.11, 8.45, 18.29], [-2.05, 5.75, 19.11], [-4.11, 4.2, 19.47], [0.0, 1.51, 19.84], [-2.05, 4.4, 21.36], [6.16, 7.08, 21.73], [4.11, 8.63, 22.12], [-2.09, 5.59, 22.94], [-4.1, 5.54, 23.0], [-2.03, 3.86, 23.89], [6.14, 6.8, 24.4], [0.0, 2.7, 25.27], [-2.07, 2.73, 25.51], [0.05, 5.7, 25.91], [-2.0, 4.31, 26.59], [6.15, 7.18, 26.91], [-3.24, 3.8, 41.11], [1.16, 9.56, 40.61], [-1.51, 1.87, 40.06], [3.21, 7.64, 39.87], [0.45, 7.64, 39.21], [-3.04, 3.8, 38.8], [-5.26, 3.8, 37.9], [-0.42, 1.87, 37.47], [5.09, 7.64, 36.82], [1.5, 7.64, 36.55], [-1.22, 3.8, 35.9], [-4.62, 3.8, 35.55], [1.39, 9.56, 34.62], [-2.01, 1.87, 34.26], [3.46, 7.64, 33.6], [-0.11, 3.8, 33.33], [-2.83, 3.79, 32.67], [2.01, 9.55, 32.27], [-0.18, 1.88, 31.41], [4.52, 7.65, 30.88], [1.73, 7.63, 30.3], [-1.71, 3.78, 30.12], [-4.41, 3.84, 29.48], [0.1, 9.56, 29.06], [4.98, 5.72, 41.11], [1.16, 5.72, 40.61], [-1.51, 9.56, 40.06], [3.21, 3.79, 39.87], [0.45, 3.79, 39.21], [5.18, 5.72, 38.8], [2.96, 5.72, 37.9], [-0.42, 9.56, 37.47], [5.09, 3.8, 36.82], [1.5, 3.79, 36.55], [6.99, 5.72, 35.9], [3.6, 5.72, 35.55], [1.39, 5.72, 34.62], [-2.01, 9.56, 34.26], [3.48, 3.79, 33.6], [-0.11, -0.06, 33.32], [5.4, 5.72, 32.67], [2.01, 5.73, 32.28], [-0.22, 9.53, 31.35], [4.57, 3.78, 30.92], [1.77, 3.79, 30.37], [6.52, 5.74, 30.1], [3.82, 5.68, 29.54], [0.11, 5.66, 29.17], [-3.24, 7.64, 41.11], [1.16, 1.88, 40.61], [-1.51, 5.72, 40.06], [-5.01, 5.72, 39.87], [-7.77, 5.72, 39.21], [-3.04, 7.64, 38.8], [-5.26, 7.64, 37.9], [-0.42, 5.72, 37.47], [-3.13, 5.72, 36.82], [-6.72, 5.72, 36.55], [-1.22, 7.64, 35.9], [-4.62, 7.64, 35.55], [1.39, 1.88, 34.62], [-2.01, 5.72, 34.26], [-4.74, 5.72, 33.6], [-0.12, 7.65, 33.32], [-2.82, 7.64, 32.63], [2.03, 1.87, 32.29], [-0.24, 5.74, 31.41], [-3.67, 5.72, 30.92], [-6.46, 5.72, 30.36], [-1.75, 7.62, 29.76], [-4.48, 7.64, 29.55], [0.08, 1.91, 29.12]], "largest_force_eV_per_A": 0.064}, "run_times": ["structure search with the learned potential PET-MAD and D3 (216 atoms): 296 s on 16 vCPUs (Intel Xeon).", "r²SCAN+rVV10 potentials and edges of a bulk crystal in our DFT code (12 atoms): 6 s on 16 vCPUs (AMD EPYC).", "HSE06 band edges of a bulk crystal in our DFT code (12 atoms): 13 s on 16 vCPUs (AMD EPYC).", "r²SCAN+rVV10 relaxation of a slab in our DFT code, 3 runs (72 to 216 atoms): 86 to 756 s each on 16 vCPUs (AMD EPYC, Intel Xeon).", "r²SCAN+rVV10 single point of a slab in our DFT code (216 atoms): 419 s on 60 vCPUs (Intel Xeon).", "r²SCAN+rVV10 single point of a slab in our DFT code, 2 runs (72 to 144 atoms): 77 to 185 s each on 16 vCPUs (AMD EPYC)."]}